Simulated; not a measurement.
{"property": "how strain changes a point defect's energies", "host": "zinc-blende InP", "formula": "InP", "defect": "a vacancy of P paired with an interstitial H", "symbol": "v_P–H_i", "method": "Plane-wave PAW DFT, in a supercell of 256 sites with one k-point away from Γ, Gaussian smearing of 0.01 eV and no symmetry, at 0 K and without vibrations, dispersion or spin–orbit coupling. Each charge starts from its own lowest site, structure and spin, which a search of many sites, rebonded shapes and random moves had found in r²SCAN and HSE06, without strain and with an older build. Other low shapes or spins were tried again here, and any that came lower was taken. HSE06 relaxed the atoms to 0.005 eV/Å without strain, and to 0.01 at each strain of the series. DD-r²SCAN and r²SCAN each moved the atoms again, without strain. Each method has its own lattice and elastic constants, and its cutoff's middle is 510 eV in HSE06, 570 eV in DD-r²SCAN and 570 eV in r²SCAN. DD-r²SCAN is a dielectric-dependent global hybrid on r²SCAN, whose 10.3% of exact exchange is the inverse of r²SCAN's optical permittivity. Each relaxed cell was searched for lower electronic states. A strained one starts from the unstrained structure and magnetic order, so another form may come lower under strain. Dipoles come from the stress less the perfect supercell's, averaged over the defect's own symmetry. Charged formation energies have Kumagai and Oba's correction, with r²SCAN's static permittivity and its slope in the strain. Their dipoles take the band edge's own slope, in place of the program's estimated offset.", "known_error": "Against measurements, and as a share of their mean size, HSE06 missed the volumes of 12 dopants in Si, Ge, GaAs and diamond by 20% on average, the pressure shifts of 16 levels in Si, Ge, GaAs and InP by 19%, and the traceless dipoles of 6 defects in Si and diamond by 26%, with every clear sign right. Most of those levels' shifts are largely the band's own. No other host was checked, and so no oxide or nitride.", "definitions": "Strain and stress are positive in tension. The conventional cell's a lies along x and its b in the plane of x and y, and tensors are listed as xx, yy, zz, yz, xz and xy. The elastic dipole is minus the formation energy's slope in the strain, with the atoms' chemical potentials fixed. The relaxation volume is that energy's slope in the pressure, where 1 Å³ is 6.24 meV/GPa. It's the crystal's change of volume at a fixed number of sites. An atom's listed neighbours are only its nearest, and may leave out bonds that are over about a tenth longer. So these volumes and the series leave out the new site that a vacancy's atom may take elsewhere, which its formation volume and enthalpy would include. A charged defect's values depend on where its electrons go, and have the Fermi level tied to the valence band's top unless they name the conduction band. Where a strain splits either edge, dipoles and slopes take its mean, while the series takes the highest valence state and the lowest conduction one. Under biaxial strain the crystal is a film on the named plane with a free face, and under uniaxial stress a bar along the named direction with free sides, both by linear elasticity. Slopes are for the printed orientation under each equivalent plane or direction. The series takes at each sign the one that lowers the energy most, as if the defect could turn. Each charge is oriented and turned by itself, so the difference of two charges' printed slopes needn't be a level's.", "notes": ["At a biaxial strain of -2% in HSE06, the charge +2 may have changed its form, as an atom moved 0.76 Å and its energy is 48 meV lower than the stresses account for."], "host_crystal": {"space_group": "F-43m", "a_b_c_Å": {"HSE06": [5.902, 5.902, 5.902], "DD-r²SCAN": [5.892, 5.892, 5.892], "r²SCAN": [5.907, 5.907, 5.907]}, "volume_per_atom_Å3": {"HSE06": 25.7, "DD-r²SCAN": 25.57, "r²SCAN": 25.76}, "bulk_modulus_GPa": {"HSE06": 69, "DD-r²SCAN": 71, "r²SCAN": 68}, "elastic_constants_in_HSE06_GPa": {"C11": 100, "C12": 54, "C44": 47}, "band_gap_eV": {"HSE06": 1.36, "DD-r²SCAN": 1.53, "r²SCAN": 1.03}, "gap_under_pressure_meV_per_GPa": {"HSE06": 88.6, "DD-r²SCAN": 87.6, "r²SCAN": 85.4}, "dipole_to_add_per_unit_charge_for_the_conduction_band_in_HSE06_eV": [6.1, 6.1, 6.1, 0.0, 0.0, 0.0]}, "states": [{"charge": 2, "net_spin_μB": 0, "structure_in_HSE06": {"point_group_within_0.04_Å": "3m", "in_words": "One H has 1 In at 1.82 Å, and lies 0.65 Å from a site of P, which in the perfect crystal has 4 neighbours at a mean 2.56 Å. The host's other largest moves are In by 0.47 Å, In by 0.47 Å and In by 0.47 Å.", "nearest_atoms_Å": ["H 0.00 0.00 0.00", "In 1.05 -1.05 -1.05", "In -2.11 2.11 -1.39", "In -2.11 -1.40 2.11", "In 1.40 2.11 2.11"]}, "Bader_charges_and_volumes_in_HSE06": "H -0.46 e and 16.5 Å³; the perfect host's In +0.99 e and 21.4 Å³; the perfect host's P -0.99 e and 30.0 Å³", "elastic_dipole_eV": {"HSE06": [5.9, 5.9, 5.9, -0.5, 0.5, 0.5], "DD-r²SCAN": [5.5, 5.5, 5.5, -0.4, 0.4, 0.4], "r²SCAN": [5.3, 5.3, 5.3, -0.4, 0.4, 0.4]}, "relaxation_volume_Å3": {"HSE06": 13.7, "DD-r²SCAN": 12.3, "r²SCAN": 12.4}, "relaxation_volume_with_the_Fermi_level_at_the_conduction_band_Å3": {"HSE06": 42.1, "DD-r²SCAN": 40.4, "r²SCAN": 39.8}, "slopes_of_the_formation_energy": {"meV_per_%_of_biaxial_strain": {"(0 0 1), (0 1 0), (1 0 0)": {"HSE06": -55, "DD-r²SCAN": -50, "r²SCAN": -48}}, "meV_per_%_of_strain_under_uniaxial_stress": {"[1 1 0], [0 1 -1], [1 0 1]": {"HSE06": -32, "DD-r²SCAN": -29, "r²SCAN": -28}, "[1 -1 0], [1 0 -1], [0 1 1]": {"HSE06": -23, "DD-r²SCAN": -20, "r²SCAN": -20}}}}, {"charge": 0, "net_spin_μB": 0, "structure_in_HSE06": {"point_group_within_0.04_Å": "mm2", "in_words": "One H lies between the sites, with 2 In at 2.00 Å. A site of P, which in the perfect crystal has 4 neighbours at a mean 2.56 Å, is empty, with 2 In at 2.20 Å and 2 In at 2.61 Å from its middle. The host's other largest moves are In by 0.54 Å, In by 0.54 Å, P by 0.32 Å and P by 0.32 Å.", "nearest_atoms_Å": ["H 0.00 -0.68 0.00", "In -1.39 -1.02 1.39", "In 1.39 -1.02 -1.39", "In -1.10 2.24 -1.10", "In 1.10 2.24 1.10", "P 2.73 0.77 2.73", "P -2.73 0.77 -2.73"]}, "Bader_charges_and_volumes_in_HSE06": "H -0.46 e and 10.4 Å³", "elastic_dipole_eV": {"HSE06": [-9.5, 0.3, -9.5, 0.0, -1.3, 0.0], "DD-r²SCAN": [-9.9, 0.0, -9.9, 0.0, -1.3, 0.0], "r²SCAN": [-9.5, -0.1, -9.5, 0.0, -1.2, 0.0]}, "relaxation_volume_Å3": {"HSE06": -14.5, "DD-r²SCAN": -14.9, "r²SCAN": -15.0}, "slopes_of_the_formation_energy": {"meV_per_%_of_biaxial_strain": {"(0 0 1), (1 0 0)": {"HSE06": -9, "DD-r²SCAN": -9, "r²SCAN": -7}, "(0 1 0)": {"HSE06": 193, "DD-r²SCAN": 198, "r²SCAN": 189}}, "meV_per_%_of_strain_under_uniaxial_stress": {"[1 1 0], [1 -1 0], [0 1 1], [0 1 -1]": {"HSE06": -5, "DD-r²SCAN": -4, "r²SCAN": -4}, "[1 0 -1]": {"HSE06": 82, "DD-r²SCAN": 85, "r²SCAN": 81}, "[1 0 1]": {"HSE06": 109, "DD-r²SCAN": 111, "r²SCAN": 106}}}}], "levels": [{"transition": "(+2/0)", "above_the_valence_band_eV": {"HSE06": 0.76, "DD-r²SCAN": 0.7, "r²SCAN": 0.44}, "growth_of_its_distance_from_the_valence_band_meV_per_GPa": {"HSE06": -88, "DD-r²SCAN": -85, "r²SCAN": -86}, "growth_of_its_distance_from_the_conduction_band_meV_per_GPa": {"HSE06": 176, "DD-r²SCAN": 172, "r²SCAN": 171}}], "agreement_of_the_methods": "Each of the defect's volumes and slopes has 3 methods. Of the 12 that aren't close to zero, they agree on every sign, and their range is a median 5% of the largest size. They agree on the order of the charges' volumes.", "series_in_HSE06": {"hydrostatic_pressure": {"volume_change_%": [-1.5, 0.0, 1.5], "pressure_GPa": [1.08, 0.0, -1.0], "band_gap_eV": [1.456, 1.364, 1.272], "charge_+2": {"change_in_formation_energy_meV": [83, 0, -94], "the_same_at_the_conduction_band_meV": [267, 0, -278], "mean_distance_from_H_to_its_1_nearest_In_Å": [1.825, 1.818, 1.811]}, "charge_0": {"change_in_formation_energy_meV": [-101, 0, 87], "mean_distance_from_H_to_its_2_nearest_In_Å": [1.986, 2.001, 2.016], "mean_distance_from_an_empty_site_of_P_to_its_neighbours_Å": [2.378, 2.404, 2.43]}, "(+2/0)_above_the_valence_band_eV": [0.666, 0.758, 0.848]}, "biaxial_strain_on_(0 0 1)_unless_another_is_named": {"strain_%": [-2.0, -1.0, 0.0, 1.0, 2.0], "stress_GPa": [-2.05, -0.99, 0.0, 0.94, 1.82], "volume_change_per_unit_strain": 0.93, "band_gap_eV": [1.398, 1.384, 1.364, 1.24, 1.119], "rise_of_the_valence_top_beyond_its_mean_slope_meV": [75, 36, 0, 66, 127], "what_spin–orbit_coupling_would_add_to_that_rise_meV": [-3, -2, 0, -21, -28], "charge_+2": {"change_in_formation_energy_meV": [150, 116, 0, 68, 111], "the_same_at_the_conduction_band_meV": [217, 156, 0, -181, -380], "mean_distance_from_H_to_its_1_nearest_In_Å": [2.042, 1.825, 1.818, 1.813, 1.81]}, "charge_0": {"plane": ["(0 1 0)", "(0 1 0)", null, "(0 0 1)", "(0 0 1)"], "change_in_formation_energy_meV": [-426, -203, 0, -12, -30], "mean_distance_from_H_to_its_2_nearest_In_Å": [1.971, 1.985, 2.001, 2.006, 2.012], "mean_distance_from_an_empty_site_of_P_to_its_neighbours_Å": [2.388, 2.396, 2.404, 2.423, 2.443]}, "(+2/0)_above_the_valence_band_eV": [0.471, 0.599, 0.758, 0.718, 0.688]}, "uniaxial_stress_along_[1 1 0]_unless_another_is_named": {"strain_%": [-1.0, 0.0, 1.0], "stress_GPa": [-0.97, 0.0, 0.94], "volume_change_per_unit_strain": 0.46, "band_gap_eV": [1.339, 1.364, 1.302], "rise_of_the_valence_top_beyond_its_mean_slope_meV": [51, 0, 32], "what_spin–orbit_coupling_would_add_to_that_rise_meV": [-18, 0, -8], "charge_+2": {"direction": ["[1 -1 0]", null, "[1 1 0]"], "change_in_formation_energy_meV": [118, 0, 29], "the_same_at_the_conduction_band_meV": [68, 0, -96], "mean_distance_from_H_to_its_1_nearest_In_Å": [1.827, 1.818, 1.817]}, "charge_0": {"direction": ["[1 0 1]", null, "[1 1 0]"], "change_in_formation_energy_meV": [-113, 0, -8], "mean_distance_from_H_to_its_2_nearest_In_Å": [2.001, 2.001, 2.004], "mean_distance_from_an_empty_site_of_P_to_its_neighbours_Å": [2.4, 2.404, 2.413]}, "(+2/0)_above_the_valence_band_eV": [0.643, 0.758, 0.74]}}, "run_times": ["HSE06 relaxation and search for lower states of the perfect supercell, in the DFT code (256 atoms): 87 s on one H200.", "HSE06 relaxation and search for lower states, in the DFT code, 3 runs (256 atoms): 102 to 103 s each on one H200.", "HSE06 relaxations and searches for lower states under strain of the perfect supercell, in the DFT code, 5 runs (256 atoms): 165 to 314 s each on one H200.", "HSE06 relaxations and searches for lower states under strain of the perfect supercell, in the DFT code (256 atoms): 186 s on one H100.", "HSE06 relaxations and searches for lower states under strain, in the DFT code (256 atoms): 745 s on one H200.", "r²SCAN relaxation and search for lower states of the perfect supercell, in the DFT code (256 atoms): 238 s on 32 vCPUs (AMD EPYC).", "r²SCAN relaxation, in the DFT code, 2 runs (256 atoms): 263 to 390 s each on 16 vCPUs (AMD EPYC).", "HSE06 relaxations and searches for lower states under strain, in the DFT code (256 atoms): 790 s on one H100.", "DD-r²SCAN relaxation and search for lower states of the perfect supercell, in the DFT code (256 atoms): 119 s on one H200.", "DD-r²SCAN relaxation and search for lower states, in the DFT code, 2 runs (256 atoms): 131 to 133 s each on one H200.", "r²SCAN relaxation and search for lower states, in the DFT code, 2 runs (256 atoms): 246 to 326 s each on 32 vCPUs (AMD EPYC)."]}